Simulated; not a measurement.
{"series": "Adsorption of the compounds MCl4 on β-Si₃N₄(10-10) with 4.5 NH₂ and 4.5 NH per nm²", "what_changes": "the central atom M", "about": "These values are gathered from the members' own records, and the series may have further members that aren't given here. A pair of members is compared in the methods that have both. The methods disagree on it if two put it in opposite orders, each by more than any stated margin, and it's otherwise too close to tell if one is within that margin. Signs are counted likewise. A percentage is null where the mean size is within the margin. Agreement between methods doesn't show that they're right.", "quantities": [{"quantity": "adsorption energy, in eV", "methods_and_checks": ["Plane-wave PAW DFT, with one adsorbate in a periodic slab's cell. A learned potential proposed the poses, r²SCAN+rVV10 relaxed the best, and the other functionals took its lowest structure, which they relaxed again on metals and left as it was elsewhere, so another form may be lower in them. Each value is for the lowest structure found in which the adsorbate stays whole, counted from the clean slab and the free adsorbate, and is negative for binding. A member that reacted in every start, or in effect in its lowest structure, is missing. Reactions weren't searched for and no barrier was calculated, so a member with no remark on a lower product may be only metastable too. Members can also differ in their cell, as each one's coverage shows, and unlike surfaces in their slab's thickness and in how fully they're ended."], "members": [{"member": "SiCl4", "note": "0.8 per nm²; Si bonded to the surface's N at 1.93 Å; its class is unchecked against measurements", "r²SCAN+rVV10": -0.84, "rev-vdW-DF2": -0.74, "RPBE-D3": -0.67, "HSE06-D3": -1.04, "ωB97M-V": -0.94}, {"member": "ZrCl4", "note": "0.8 per nm²; Zr bonded to the surface's N at 2.33 Å, hydrogen-bonded; its class is unchecked against measurements", "r²SCAN+rVV10": -2.08, "rev-vdW-DF2": -1.88, "RPBE-D3": -1.88, "HSE06-D3": -2.35, "ωB97M-V": -2.22}, {"member": "HfCl4", "note": "0.8 per nm²; Hf bonded to the surface's N at 2.30 Å, hydrogen-bonded; its class is unchecked against measurements", "r²SCAN+rVV10": -2.13, "rev-vdW-DF2": -1.86, "RPBE-D3": -1.84, "HSE06-D3": -2.34, "ωB97M-V": -2.27}], "agreement": {"margin": 0.05, "all methods": {"on_each_member's_sign": {"agree": 3, "disagree": 0}, "on_each_pair's_order": {"agree": 2, "disagree": 0, "too_close_to_tell": 1}}, "rev-vdW-DF2 against r²SCAN+rVV10": {"on_each_member's_sign": {"agree": 3, "disagree": 0}, "on_each_pair's_order": {"agree": 2, "disagree": 0, "too_close_to_tell": 1}, "mean_difference": 0.19, "mean_absolute_difference_as_percent_of_the_mean_size": 11.3, "mean_absolute_difference_in_changes_between_members_as_percent_of_their_mean_size": 13.2}, "RPBE-D3 against r²SCAN+rVV10": {"on_each_member's_sign": {"agree": 3, "disagree": 0}, "on_each_pair's_order": {"agree": 2, "disagree": 0, "too_close_to_tell": 1}, "mean_difference": 0.22, "mean_absolute_difference_as_percent_of_the_mean_size": 13.1, "mean_absolute_difference_in_changes_between_members_as_percent_of_their_mean_size": 9.3}, "HSE06-D3 against r²SCAN+rVV10": {"on_each_member's_sign": {"agree": 3, "disagree": 0}, "on_each_pair's_order": {"agree": 2, "disagree": 0, "too_close_to_tell": 1}, "mean_difference": -0.227, "mean_absolute_difference_as_percent_of_the_mean_size": 13.5, "mean_absolute_difference_in_changes_between_members_as_percent_of_their_mean_size": 5.4}, "ωB97M-V against r²SCAN+rVV10": {"on_each_member's_sign": {"agree": 3, "disagree": 0}, "on_each_pair's_order": {"agree": 2, "disagree": 0, "too_close_to_tell": 1}, "mean_difference": -0.127, "mean_absolute_difference_as_percent_of_the_mean_size": 7.5, "mean_absolute_difference_in_changes_between_members_as_percent_of_their_mean_size": 3.1}}}]}